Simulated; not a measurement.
{"formula": "Sr2PtScO6", "space_group": "C2/m", "property": "lattice thermal conductivity", "of": {"temperature_K": 300}, "method": {"name": "harmonic phonons by finite displacements in r²SCAN", "program": "Our DFT code for the forces and phonopy 4.13 for the interpolation, with our own scripts for the force constants and sums", "known_error": "In our tests of r²SCAN, 11 of 136 crystals with a measured structure had an imaginary mode, and in 7 crystals whose lowest mode was at 20i to 73i cm⁻¹, VASP's lay within 9 cm⁻¹ of it."}, "notes": ["The electrons are smeared by 0.15 eV, which weakens any anomaly that comes from the Fermi surface.", "The k-points can move a metal's low modes far: in our tests a denser mesh raised one by half in one metal, and made a large imaginary one real in another.", "The spectrum is that of this magnetic state, and weak moments that the real metal lacks could hide an instability.", "Wavevectors q are in the reciprocal axes of the conventional cell.", "The values leave out spin–orbit coupling.", "The remaining notes are on the crystal's structure and ground state.", "Without a U, r²SCAN can turn an insulating oxide or halide with moments into a metal.", "The magnetic orders were compared without spin–orbit coupling, which is strong on Pt, and can change which is lowest.", "r²SCAN can give a metal moments that are too large, or that the real one lacks, and can choose the wrong order."], "caution": "Some of these results are doubtful; see the notes after them.", "structure": {"cell": {"a": 9.77, "b": 5.634, "c": 5.691, "beta": 125.46}, "sites": [["Sr", "4i", 0.2508, 0, 0.7542], ["Pt", "2a", 0, 0, 0], ["Sc", "2d", 0, 0.5, 0.5], ["O", "4i", 0.2439, 0, 0.2995], ["O", "8j", 0.0294, 0.2448, 0.7857]], "relaxed_in": "r²SCAN", "starting_structure": "a guess, made by putting other elements into another crystal's structure, and relaxing or resizing it with learned potentials"}, "values": {"conductivity_W_per_m_K": null}, "ground_state": {"method": "r²SCAN", "program": "our DFT code", "energy_above_hull_meV_per_atom": 0, "magnetic_order": "ferromagnetic"}, "notes_on_the_results": {"notes": ["No conductivity was calculated, since the Boltzmann equation needs every phonon to be real.", "There are imaginary modes at 1 of the 6 wavevectors that were calculated. The lowest calculated mode is 46i cm⁻¹ at the zone-boundary point q = (1, 0, 0). It has 61% of its kinetic energy on O and 39% on Sr. O moves furthest. So in r²SCAN the crystal would distort at 0 K, but that functional can invent such a mode in a magnetic metal. In our test it gave a stable ferromagnet (hcp Co) a mode of about 250i cm⁻¹ in two codes, where PBEsol has a real one at 266 cm⁻¹.", "The remaining notes are on the crystal's structure and ground state.", "Learned potentials relaxed some other structures of this formula and put them higher, and DFT didn't calculate them, so one may still be lower.", "Spin–orbit coupling takes the ground state's largest spin moment from 0.33 to 0.06 μB."]}, "run_times": {"this_property": ["Our DFT code, r²SCAN single point, 97 runs (spin-polarised): from 18 s (10 atoms, 8×8×8 k-mesh) to 3.5 min (20 atoms, 720 k-points) on 16 vCPUs (AMD EPYC), summing to 1.9 h.", "phonopy, phonon spectrum and thermal properties from given force constants (10 atoms): 3 s on 4 vCPUs (AMD EPYC).", "phonopy, phonon density of states from given force constants (10 atoms): 2 s on 4 vCPUs (AMD EPYC).", "Together these used 30 vCPU-hours."]}}